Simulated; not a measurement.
{"formula": "Cs2Zn2Si8O19", "space_group": "C2", "property": "Bader charges", "method": {"name": "r²SCAN, with Bader's analysis of the density", "program": "our DFT code", "known_error": "In our tests on over 100 crystals, our DFT code's and VASP's mean charges of an element differed by 0.01 e in the median, and by about 0.3 e at most, in perchlorates, where our DFT code's match a calculation with all the electrons."}, "notes": ["Sites are numbered by element in the order of the structure's list, and are given only where an element's atoms differ by 0.05 e or more.", "A Bader charge is not an oxidation state: in a salt it's usually smaller, and in an alloy it also counts how the atoms share the space.", "Our own script averages the atoms' charges, and gives any maximum of the density on a bond between two like atoms of a non-metal or metalloid to those atoms.", "The remaining notes are on the crystal's structure and ground state.", "The gap in r²SCAN is typically 20 to 30% too narrow, by our tests."], "values": {"mean_charges_e": {"Cs": 0.88, "Zn": 1.36, "Si": 3.35, "O": -1.65}, "charges_of_unlike_sites_e": {"O1": -1.7, "O2": -1.7, "O3": -1.69, "O4": -1.69, "O5": -1.56, "O6": -1.69, "O7": -1.68, "O8": -1.53, "O9": -1.69, "O10": -1.56}, "mean_basin_volumes_Å3": {"Cs": 31.6, "Zn": 10.8, "Si": 2.7, "O": 17.3}}, "structure": {"cell": {"a": 13.953, "b": 5.199, "c": 12.591, "beta": 107.25}, "sites": [["Cs", "4c", 0.1345, 0, 0.1523], ["Zn", "4c", 0.2015, 0.0065, 0.9093], ["Si", "4c", 0.0036, 0.663, 0.3324], ["Si", "4c", 0.0742, 0.5078, 0.9225], ["Si", "4c", 0.1298, 0.169, 0.4306], ["Si", "4c", 0.1949, 0.9044, 0.6521], ["O", "2a", 0, 0.5737, 0], ["O", "4c", 0.0164, 0.6347, 0.8005], ["O", "4c", 0.0503, 0.3997, 0.3929], ["O", "4c", 0.0814, 0.9008, 0.3723], ["O", "4c", 0.0882, 0.2054, 0.9158], ["O", "4c", 0.0978, 0.7194, 0.637], ["O", "4c", 0.1623, 0.1407, 0.5638], ["O", "4c", 0.1809, 0.6599, 0.9705], ["O", "4c", 0.2255, 0.2264, 0.3875], ["O", "4c", 0.2411, 0.9991, 0.7767]], "relaxed_in": "r²SCAN", "starting_structure": "a guess, made by putting other elements into another crystal's structure, and relaxing or resizing it with learned potentials"}, "ground_state": {"method": "r²SCAN", "program": "our DFT code", "energy_above_hull_meV_per_atom": 9, "magnetic_order": "none"}, "run_times": {"this_property": ["Our DFT code, r²SCAN single point with Bader charges (31 atoms, 96 k-points): 29 s on 16 vCPUs (Intel Xeon)."]}}